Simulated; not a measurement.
{"series": "Thermal ALD from NiCl2 and Si3H8", "what_changes": "the film or its face", "about": "These values are gathered from the members' own records, and the series may have further members that aren't given here. A pair of members is compared in the methods that have both. The methods disagree on it if two put it in opposite orders, each by more than any stated margin, and it's otherwise too close to tell if one is within that margin. Signs are counted likewise. A percentage is null where the mean size is within the margin. Agreement between methods doesn't show that they're right.", "quantities": [{"quantity": "the lowest temperature at which the film grows, limited or not, in K", "methods_and_checks": ["Our own mean-field simulations of thermal ALD on one face of the film, every 25 °C from 50 to 650 °C, with rate constants from plane-wave DFT: rev-vdW-DF2's structures and vibrations, and each functional's single points. Doses are 10 Pa of the precursor for 2 s and 100 Pa of each co-reactant for 10 s. optB88-vdW is close kin to rev-vdW-DF2, and RPBE has no dispersion, which can give a molecule a false barrier to landing. The model has only the film's own surface and buries free carbon only where a quantity says so, so it can miss the decomposition that ends a real window. It assumes that by-products never return, so that an uphill cycle can run, that a dose of Si or B limits itself, and that just one layer of a compound film can react in a cycle, and mixes freely. It also assumes that H and a co-reactant's own species don't crowd the precursor's, though in DFT's layers they do. Many windows rest on that, so a note gives rev-vdW-DF2's value with shared crowding where it differs. Each cycle has its own list of steps, whose choice can change a carbon-bearing precursor's growth hundreds of times, and decide whether there is any. A full layer can jam, since a step's products need their whole size in it, which can give a false lack of growth. Growth counts as the film's where it's near its composition, the precursor doesn't go on depositing with its residues, and no one foreign solid stays favoured, with over one atom a nm² of its foreign elements on the face, through all the doses (in unlimited growth, the precursor's) of the last cycle, or of most of the last ones where they swing. One usually is after some dose, so a real film may be impure. Growth doesn't count as self-limited where a longer dose of the precursor, or of a co-reactant with Al or Zn, was found to raise the deposit steeply, to several layers. All four functionals put every checked deposition from a halide, a carbonyl or RuO4 too far uphill, by about half of its enthalpy's mean size, so a lack of growth, or etching, may be false even where they agree. This model missed our pass mark against published processes (70% of each outcome right, and temperatures within 50 K, better than guessing their median and 75% in order). So did an earlier version, whose cases guided its changes. It ran at its own doses, on flat faces, and is fitted to no case, but wasn't built blind to any. Growth counted, self-limited or not, at any temperature that the paper tried, unless one foreign solid stayed favoured. The figures are rev-vdW-DF2's. Its new cases are too few for a pass. Of 6 processes that grew the metal, it grew it in 3, but all of those are just old cases with one more dose. In 6 that grew an oxide or a nitride, it grew no metal, but nothing else either. For 7 precursors, its temperatures of decomposition were a mean 219 K from the published ones (42% of the absolute temperature; +162 K with its sign), or 120 K (23%; +40 K) if their carbon can become graphite, against 85 K for guessing their median. Many of the published ones are only upper bounds, and one is disputed. On the old cases, which are no test of the changes, it grew the metal in 19 of the 24 that did (RPBE in 4, and rev-vdW-DF2 in 2 if every adsorbate crowds every other), and wrongly in 3 of the 11 that didn't. It was off by 78 K (16%; +58 K) in 18 lowest reported temperatures of growth, against 47 K for guessing, and by 267 K (50%; +255 K) in 8 of decomposition, or 126 K (24%; +37 K) with graphite, against 86 K. Temperatures outside 50 to 650 °C count as those ends, and without graphite 9 of the 15 precursors didn't decompose below 650 °C. Most of the processes that grew the metal burn the ligands of Ru, Rh or Ir, and none confirms the model's growth from a chloride, or of a silicide or an aluminide. The model also missed our pass mark on published processes for Co, Cu, Ni, Pt, W and four nitrides, with no silicide or aluminide among them. They were listed beforehand, but the model was then changed after runs on closely related cycles, and a few weren't calculated. In rev-vdW-DF2 it grew the metal in 13 of 15 that did (7 if every adsorbate crowds every other, and 4 in RPBE), though two of those were only a Cu precursor's own decomposition. The count stayed at 13 until more of nitrogen's steps were added, which made it 14, but that came after these results had been seen, so the gain is no test. It grew the metal in just 2 of 12 more that had been set aside as poorer tests. It grew a conducting nitride in 2 of 10 that did, and only from 450 °C. Of 28 that gave an oxide, another nitride or nothing, it wrongly grew the conductor in 11 (4 with that crowding), and nothing in 14. With O₂ or O₃ as the only co-reactant, all 12 processes of Co, Cu, Ni and W really gave oxides, but it gave the metal in 7. It was off by a mean 122 K (23% of the absolute temperature; +89 K with its sign) in 11 lowest reported temperatures of growth, most of all on the nitrides, against 79 K for guessing their median. In 11 temperatures of decomposition, many only bounds and none on Cu or Ni, it was off by 264 K (51%; +264 K), or 135 K (26%; +84 K) with graphite, against 66 K. Those figures count as 650 °C the 2 that didn't grow below that, and the 7 that didn't decompose (1 with graphite)."], "members": [{"member": "NiSi(010)", "note": "None up to 923 K in rev-vdW-DF2. Perhaps lower in r²SCAN+rVV10 and optB88-vdW. At 75 °C in r²SCAN+rVV10; 75 °C in optB88-vdW the deposit's ratio of Si to Ni is over an eighth off 1, so some or all of it is another silicide or the metal, though it counts as NiSi. For this halide the functionals may err downhill. rev-vdW-DF2's enthalpy of NiCl2(g) → Ni(s) + Cl2(g) at 25 °C is 0.29 eV, 63% under CCSD(T)'s 0.78 (which uses the metal's measured sublimation), and optB88-vdW's is near it. So their growth, above all by the precursor alone, may be false or begin too cold. Any metal from the precursor by itself grows at this compound face's rates, though it would soon cover the face, so such growth may be false. In rev-vdW-DF2 NiCl2's dose is over 10,000 times its vapour pressure at 50 to 275 °C, so it would probably just condense there. The model doesn't let it, so any growth there may be false. In rev-vdW-DF2 at 50 to 400 °C a dose converts or removes nearly all of the main solid in the one layer within reach, so with a deeper reach it might go on. Near or below the simulated amounts of Ni*, DFT's layers rebuild the face or react, so their saturation is unsure, and a real face may go on reacting.", "r²SCAN+rVV10": 323.0, "optB88-vdW": 323.0, "RPBE": 373.0}, {"member": "NiSi(111)", "note": "None up to 923 K in optB88-vdW. With shared crowding, none. For this halide the functionals may err downhill. rev-vdW-DF2's enthalpy of NiCl2(g) → Ni(s) + Cl2(g) at 25 °C is 0.29 eV, 63% under CCSD(T)'s 0.78 (which uses the metal's measured sublimation), and optB88-vdW's is near it. So their growth, above all by the precursor alone, may be false or begin too cold. Any metal from the precursor by itself grows at this compound face's rates, though it would soon cover the face, so such growth may be false. In rev-vdW-DF2 NiCl2's dose is over 10,000 times its vapour pressure at 50 to 275 °C, so it would probably just condense there. The model doesn't let it, so any growth there may be false. In rev-vdW-DF2 at 175 to 400 °C a dose converts or removes nearly all of the main solid in the one layer within reach, so with a deeper reach it might go on.", "rev-vdW-DF2": 423.0, "r²SCAN+rVV10": 473.0, "RPBE": 648.0}, {"member": "NiSi₂(111)", "note": "None up to 923 K in RPBE. With shared crowding, none. For this halide the functionals may err downhill. rev-vdW-DF2's enthalpy of NiCl2(g) → Ni(s) + Cl2(g) at 25 °C is 0.29 eV, 63% under CCSD(T)'s 0.78 (which uses the metal's measured sublimation), and optB88-vdW's is near it. So their growth, above all by the precursor alone, may be false or begin too cold. Any metal from the precursor by itself grows at this compound face's rates, though it would soon cover the face, so such growth may be false. In rev-vdW-DF2 NiCl2's dose is over 10,000 times its vapour pressure at 50 to 275 °C, so it would probably just condense there. The model doesn't let it, so any growth there may be false. Near or below the simulated amounts of Ni* and Cl*, DFT's layers rebuild the face or react, so their saturation is unsure, and a real face may go on reacting.", "rev-vdW-DF2": 398.0, "optB88-vdW": 448.0}, {"member": "δ-Ni₂Si(100)", "note": "None up to 923 K in rev-vdW-DF2, r²SCAN+rVV10, optB88-vdW and RPBE. For this halide the functionals may err downhill. rev-vdW-DF2's enthalpy of NiCl2(g) → Ni(s) + Cl2(g) at 25 °C is 0.29 eV, 63% under CCSD(T)'s 0.78 (which uses the metal's measured sublimation), and optB88-vdW's is near it. So their growth, above all by the precursor alone, may be false or begin too cold. Any metal from the precursor by itself grows at this compound face's rates, though it would soon cover the face, so such growth may be false. In rev-vdW-DF2 NiCl2's dose is over 10,000 times its vapour pressure at 50 to 275 °C, so it would probably just condense there. The model doesn't let it, so any growth there may be false. Growth counts as self-limited at 450 to 650 °C in RPBE, though it's unlimited at a lower temperature. Only thresholds tell the two apart, so it may still rise in step with the dose. In rev-vdW-DF2 at 50 to 400 °C a dose converts or removes nearly all of the main solid in the one layer within reach, so with a deeper reach it might go on. Near or below the simulated amounts of Si*, DFT's layers rebuild the face or react, so their saturation is unsure, and a real face may go on reacting."}]}, {"quantity": "the lowest temperature at which the precursor by itself goes on depositing its metal, or a carbide, nitride, oxide or phosphide of it, in K", "methods_and_checks": ["Our own mean-field simulations of thermal ALD on one face of the film, every 25 °C from 50 to 650 °C, with rate constants from plane-wave DFT: rev-vdW-DF2's structures and vibrations, and each functional's single points. Doses are 10 Pa of the precursor for 2 s and 100 Pa of each co-reactant for 10 s. optB88-vdW is close kin to rev-vdW-DF2, and RPBE has no dispersion, which can give a molecule a false barrier to landing. The model has only the film's own surface and buries free carbon only where a quantity says so, so it can miss the decomposition that ends a real window. It assumes that by-products never return, so that an uphill cycle can run, that a dose of Si or B limits itself, and that just one layer of a compound film can react in a cycle, and mixes freely. It also assumes that H and a co-reactant's own species don't crowd the precursor's, though in DFT's layers they do. Many windows rest on that, so a note gives rev-vdW-DF2's value with shared crowding where it differs. Each cycle has its own list of steps, whose choice can change a carbon-bearing precursor's growth hundreds of times, and decide whether there is any. A full layer can jam, since a step's products need their whole size in it, which can give a false lack of growth. Growth counts as the film's where it's near its composition, the precursor doesn't go on depositing with its residues, and no one foreign solid stays favoured, with over one atom a nm² of its foreign elements on the face, through all the doses (in unlimited growth, the precursor's) of the last cycle, or of most of the last ones where they swing. One usually is after some dose, so a real film may be impure. Growth doesn't count as self-limited where a longer dose of the precursor, or of a co-reactant with Al or Zn, was found to raise the deposit steeply, to several layers. All four functionals put every checked deposition from a halide, a carbonyl or RuO4 too far uphill, by about half of its enthalpy's mean size, so a lack of growth, or etching, may be false even where they agree. This model missed our pass mark against published processes (70% of each outcome right, and temperatures within 50 K, better than guessing their median and 75% in order). So did an earlier version, whose cases guided its changes. It ran at its own doses, on flat faces, and is fitted to no case, but wasn't built blind to any. Growth counted, self-limited or not, at any temperature that the paper tried, unless one foreign solid stayed favoured. The figures are rev-vdW-DF2's. Its new cases are too few for a pass. Of 6 processes that grew the metal, it grew it in 3, but all of those are just old cases with one more dose. In 6 that grew an oxide or a nitride, it grew no metal, but nothing else either. For 7 precursors, its temperatures of decomposition were a mean 219 K from the published ones (42% of the absolute temperature; +162 K with its sign), or 120 K (23%; +40 K) if their carbon can become graphite, against 85 K for guessing their median. Many of the published ones are only upper bounds, and one is disputed. On the old cases, which are no test of the changes, it grew the metal in 19 of the 24 that did (RPBE in 4, and rev-vdW-DF2 in 2 if every adsorbate crowds every other), and wrongly in 3 of the 11 that didn't. It was off by 78 K (16%; +58 K) in 18 lowest reported temperatures of growth, against 47 K for guessing, and by 267 K (50%; +255 K) in 8 of decomposition, or 126 K (24%; +37 K) with graphite, against 86 K. Temperatures outside 50 to 650 °C count as those ends, and without graphite 9 of the 15 precursors didn't decompose below 650 °C. Most of the processes that grew the metal burn the ligands of Ru, Rh or Ir, and none confirms the model's growth from a chloride, or of a silicide or an aluminide. The model also missed our pass mark on published processes for Co, Cu, Ni, Pt, W and four nitrides, with no silicide or aluminide among them. They were listed beforehand, but the model was then changed after runs on closely related cycles, and a few weren't calculated. In rev-vdW-DF2 it grew the metal in 13 of 15 that did (7 if every adsorbate crowds every other, and 4 in RPBE), though two of those were only a Cu precursor's own decomposition. The count stayed at 13 until more of nitrogen's steps were added, which made it 14, but that came after these results had been seen, so the gain is no test. It grew the metal in just 2 of 12 more that had been set aside as poorer tests. It grew a conducting nitride in 2 of 10 that did, and only from 450 °C. Of 28 that gave an oxide, another nitride or nothing, it wrongly grew the conductor in 11 (4 with that crowding), and nothing in 14. With O₂ or O₃ as the only co-reactant, all 12 processes of Co, Cu, Ni and W really gave oxides, but it gave the metal in 7. It was off by a mean 122 K (23% of the absolute temperature; +89 K with its sign) in 11 lowest reported temperatures of growth, most of all on the nitrides, against 79 K for guessing their median. In 11 temperatures of decomposition, many only bounds and none on Cu or Ni, it was off by 264 K (51%; +264 K), or 135 K (26%; +84 K) with graphite, against 66 K. Those figures count as 650 °C the 2 that didn't grow below that, and the 7 that didn't decompose (1 with graphite)."], "members": [{"member": "NiSi(010)", "note": "For this halide the functionals may err downhill. rev-vdW-DF2's enthalpy of NiCl2(g) → Ni(s) + Cl2(g) at 25 °C is 0.29 eV, 63% under CCSD(T)'s 0.78 (which uses the metal's measured sublimation), and optB88-vdW's is near it. So their growth, above all by the precursor alone, may be false or begin too cold. Any metal from the precursor by itself grows at this compound face's rates, though it would soon cover the face, so such growth may be false. In rev-vdW-DF2 NiCl2's dose is over 10,000 times its vapour pressure at 50 to 275 °C, so it would probably just condense there. The model doesn't let it, so any growth there may be false. Near or below the simulated amounts of Ni*, DFT's layers rebuild the face or react, so their saturation is unsure, and a real face may go on reacting.", "rev-vdW-DF2": 448.0, "r²SCAN+rVV10": 923.0, "optB88-vdW": 498.0, "RPBE": 898.0}, {"member": "NiSi(111)", "note": "For this halide the functionals may err downhill. rev-vdW-DF2's enthalpy of NiCl2(g) → Ni(s) + Cl2(g) at 25 °C is 0.29 eV, 63% under CCSD(T)'s 0.78 (which uses the metal's measured sublimation), and optB88-vdW's is near it. So their growth, above all by the precursor alone, may be false or begin too cold. Any metal from the precursor by itself grows at this compound face's rates, though it would soon cover the face, so such growth may be false. In rev-vdW-DF2 NiCl2's dose is over 10,000 times its vapour pressure at 50 to 275 °C, so it would probably just condense there. The model doesn't let it, so any growth there may be false.", "rev-vdW-DF2": 473.0, "r²SCAN+rVV10": 923.0, "optB88-vdW": 498.0, "RPBE": 923.0}, {"member": "NiSi₂(111)", "note": "For this halide the functionals may err downhill. rev-vdW-DF2's enthalpy of NiCl2(g) → Ni(s) + Cl2(g) at 25 °C is 0.29 eV, 63% under CCSD(T)'s 0.78 (which uses the metal's measured sublimation), and optB88-vdW's is near it. So their growth, above all by the precursor alone, may be false or begin too cold. Any metal from the precursor by itself grows at this compound face's rates, though it would soon cover the face, so such growth may be false. In rev-vdW-DF2 NiCl2's dose is over 10,000 times its vapour pressure at 50 to 275 °C, so it would probably just condense there. The model doesn't let it, so any growth there may be false. Near or below the simulated amounts of Ni* and Cl*, DFT's layers rebuild the face or react, so their saturation is unsure, and a real face may go on reacting.", "r²SCAN+rVV10": 923.0, "RPBE": 898.0}, {"member": "δ-Ni₂Si(100)", "note": "For this halide the functionals may err downhill. rev-vdW-DF2's enthalpy of NiCl2(g) → Ni(s) + Cl2(g) at 25 °C is 0.29 eV, 63% under CCSD(T)'s 0.78 (which uses the metal's measured sublimation), and optB88-vdW's is near it. So their growth, above all by the precursor alone, may be false or begin too cold. Any metal from the precursor by itself grows at this compound face's rates, though it would soon cover the face, so such growth may be false. In rev-vdW-DF2 NiCl2's dose is over 10,000 times its vapour pressure at 50 to 275 °C, so it would probably just condense there. The model doesn't let it, so any growth there may be false.", "rev-vdW-DF2": 448.0, "r²SCAN+rVV10": 923.0, "optB88-vdW": 498.0, "RPBE": 898.0}]}, {"quantity": "the width of the film's window of self-limited growth up to 400 °C, in K (25 for each temperature in it)", "methods_and_checks": ["Our own mean-field simulations of thermal ALD on one face of the film, every 25 °C from 50 to 650 °C, with rate constants from plane-wave DFT: rev-vdW-DF2's structures and vibrations, and each functional's single points. Doses are 10 Pa of the precursor for 2 s and 100 Pa of each co-reactant for 10 s. optB88-vdW is close kin to rev-vdW-DF2, and RPBE has no dispersion, which can give a molecule a false barrier to landing. The model has only the film's own surface and buries free carbon only where a quantity says so, so it can miss the decomposition that ends a real window. It assumes that by-products never return, so that an uphill cycle can run, that a dose of Si or B limits itself, and that just one layer of a compound film can react in a cycle, and mixes freely. It also assumes that H and a co-reactant's own species don't crowd the precursor's, though in DFT's layers they do. Many windows rest on that, so a note gives rev-vdW-DF2's value with shared crowding where it differs. Each cycle has its own list of steps, whose choice can change a carbon-bearing precursor's growth hundreds of times, and decide whether there is any. A full layer can jam, since a step's products need their whole size in it, which can give a false lack of growth. Growth counts as the film's where it's near its composition, the precursor doesn't go on depositing with its residues, and no one foreign solid stays favoured, with over one atom a nm² of its foreign elements on the face, through all the doses (in unlimited growth, the precursor's) of the last cycle, or of most of the last ones where they swing. One usually is after some dose, so a real film may be impure. Growth doesn't count as self-limited where a longer dose of the precursor, or of a co-reactant with Al or Zn, was found to raise the deposit steeply, to several layers. All four functionals put every checked deposition from a halide, a carbonyl or RuO4 too far uphill, by about half of its enthalpy's mean size, so a lack of growth, or etching, may be false even where they agree. This model missed our pass mark against published processes (70% of each outcome right, and temperatures within 50 K, better than guessing their median and 75% in order). So did an earlier version, whose cases guided its changes. It ran at its own doses, on flat faces, and is fitted to no case, but wasn't built blind to any. Growth counted, self-limited or not, at any temperature that the paper tried, unless one foreign solid stayed favoured. The figures are rev-vdW-DF2's. Its new cases are too few for a pass. Of 6 processes that grew the metal, it grew it in 3, but all of those are just old cases with one more dose. In 6 that grew an oxide or a nitride, it grew no metal, but nothing else either. For 7 precursors, its temperatures of decomposition were a mean 219 K from the published ones (42% of the absolute temperature; +162 K with its sign), or 120 K (23%; +40 K) if their carbon can become graphite, against 85 K for guessing their median. Many of the published ones are only upper bounds, and one is disputed. On the old cases, which are no test of the changes, it grew the metal in 19 of the 24 that did (RPBE in 4, and rev-vdW-DF2 in 2 if every adsorbate crowds every other), and wrongly in 3 of the 11 that didn't. It was off by 78 K (16%; +58 K) in 18 lowest reported temperatures of growth, against 47 K for guessing, and by 267 K (50%; +255 K) in 8 of decomposition, or 126 K (24%; +37 K) with graphite, against 86 K. Temperatures outside 50 to 650 °C count as those ends, and without graphite 9 of the 15 precursors didn't decompose below 650 °C. Most of the processes that grew the metal burn the ligands of Ru, Rh or Ir, and none confirms the model's growth from a chloride, or of a silicide or an aluminide. The model also missed our pass mark on published processes for Co, Cu, Ni, Pt, W and four nitrides, with no silicide or aluminide among them. They were listed beforehand, but the model was then changed after runs on closely related cycles, and a few weren't calculated. In rev-vdW-DF2 it grew the metal in 13 of 15 that did (7 if every adsorbate crowds every other, and 4 in RPBE), though two of those were only a Cu precursor's own decomposition. The count stayed at 13 until more of nitrogen's steps were added, which made it 14, but that came after these results had been seen, so the gain is no test. It grew the metal in just 2 of 12 more that had been set aside as poorer tests. It grew a conducting nitride in 2 of 10 that did, and only from 450 °C. Of 28 that gave an oxide, another nitride or nothing, it wrongly grew the conductor in 11 (4 with that crowding), and nothing in 14. With O₂ or O₃ as the only co-reactant, all 12 processes of Co, Cu, Ni and W really gave oxides, but it gave the metal in 7. It was off by a mean 122 K (23% of the absolute temperature; +89 K with its sign) in 11 lowest reported temperatures of growth, most of all on the nitrides, against 79 K for guessing their median. In 11 temperatures of decomposition, many only bounds and none on Cu or Ni, it was off by 264 K (51%; +264 K), or 135 K (26%; +84 K) with graphite, against 66 K. Those figures count as 650 °C the 2 that didn't grow below that, and the 7 that didn't decompose (1 with graphite)."], "members": [{"member": "NiSi(010)", "note": "At 75 °C in r²SCAN+rVV10; 75 °C in optB88-vdW the deposit's ratio of Si to Ni is over an eighth off 1, so some or all of it is another silicide or the metal, though it counts as NiSi. For this halide the functionals may err downhill. rev-vdW-DF2's enthalpy of NiCl2(g) → Ni(s) + Cl2(g) at 25 °C is 0.29 eV, 63% under CCSD(T)'s 0.78 (which uses the metal's measured sublimation), and optB88-vdW's is near it. So their growth, above all by the precursor alone, may be false or begin too cold. Any metal from the precursor by itself grows at this compound face's rates, though it would soon cover the face, so such growth may be false. In rev-vdW-DF2 NiCl2's dose is over 10,000 times its vapour pressure at 50 to 275 °C, so it would probably just condense there. The model doesn't let it, so any growth there may be false. In rev-vdW-DF2 at 50 to 400 °C a dose converts or removes nearly all of the main solid in the one layer within reach, so with a deeper reach it might go on. Near or below the simulated amounts of Ni*, DFT's layers rebuild the face or react, so their saturation is unsure, and a real face may go on reacting.", "rev-vdW-DF2": 0.0, "r²SCAN+rVV10": 50.0, "optB88-vdW": 50.0, "RPBE": 325.0}, {"member": "NiSi(111)", "note": "With shared crowding, 0 K. For this halide the functionals may err downhill. rev-vdW-DF2's enthalpy of NiCl2(g) → Ni(s) + Cl2(g) at 25 °C is 0.29 eV, 63% under CCSD(T)'s 0.78 (which uses the metal's measured sublimation), and optB88-vdW's is near it. So their growth, above all by the precursor alone, may be false or begin too cold. Any metal from the precursor by itself grows at this compound face's rates, though it would soon cover the face, so such growth may be false. In rev-vdW-DF2 NiCl2's dose is over 10,000 times its vapour pressure at 50 to 275 °C, so it would probably just condense there. The model doesn't let it, so any growth there may be false. In rev-vdW-DF2 at 175 to 400 °C a dose converts or removes nearly all of the main solid in the one layer within reach, so with a deeper reach it might go on.", "rev-vdW-DF2": 25.0, "r²SCAN+rVV10": 25.0, "optB88-vdW": 0.0, "RPBE": 50.0}, {"member": "NiSi₂(111)", "note": "With shared crowding, 0 K. For this halide the functionals may err downhill. rev-vdW-DF2's enthalpy of NiCl2(g) → Ni(s) + Cl2(g) at 25 °C is 0.29 eV, 63% under CCSD(T)'s 0.78 (which uses the metal's measured sublimation), and optB88-vdW's is near it. So their growth, above all by the precursor alone, may be false or begin too cold. Any metal from the precursor by itself grows at this compound face's rates, though it would soon cover the face, so such growth may be false. In rev-vdW-DF2 NiCl2's dose is over 10,000 times its vapour pressure at 50 to 275 °C, so it would probably just condense there. The model doesn't let it, so any growth there may be false. Near or below the simulated amounts of Ni* and Cl*, DFT's layers rebuild the face or react, so their saturation is unsure, and a real face may go on reacting.", "RPBE": 0.0}, {"member": "δ-Ni₂Si(100)", "note": "For this halide the functionals may err downhill. rev-vdW-DF2's enthalpy of NiCl2(g) → Ni(s) + Cl2(g) at 25 °C is 0.29 eV, 63% under CCSD(T)'s 0.78 (which uses the metal's measured sublimation), and optB88-vdW's is near it. So their growth, above all by the precursor alone, may be false or begin too cold. Any metal from the precursor by itself grows at this compound face's rates, though it would soon cover the face, so such growth may be false. In rev-vdW-DF2 NiCl2's dose is over 10,000 times its vapour pressure at 50 to 275 °C, so it would probably just condense there. The model doesn't let it, so any growth there may be false. Growth counts as self-limited at 450 to 650 °C in RPBE, though it's unlimited at a lower temperature. Only thresholds tell the two apart, so it may still rise in step with the dose. In rev-vdW-DF2 at 50 to 400 °C a dose converts or removes nearly all of the main solid in the one layer within reach, so with a deeper reach it might go on. Near or below the simulated amounts of Si*, DFT's layers rebuild the face or react, so their saturation is unsure, and a real face may go on reacting.", "rev-vdW-DF2": 0.0, "r²SCAN+rVV10": 0.0, "optB88-vdW": 0.0, "RPBE": 0.0}]}]}